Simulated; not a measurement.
{"formula": "Li2MnS2", "space_group": "Ibam", "property": "Bader charges", "method": {"name": "r²SCAN, with Bader's analysis of the density", "program": "our DFT code", "known_error": "In our tests on over 100 crystals, our DFT code's and VASP's mean charges of an element differed by 0.01 e in the median, and by about 0.3 e at most, in perchlorates, where our DFT code's match a calculation with all the electrons."}, "notes": ["A Bader charge is not an oxidation state: in a salt it's usually smaller, and in an alloy it also counts how the atoms share the space.", "Our own script averages the atoms' charges, and gives any maximum of the density on a bond between two like atoms of a non-metal or metalloid to those atoms.", "The remaining notes are on the crystal's structure and ground state.", "r²SCAN can choose the wrong magnetic order, or give one to a crystal that really has none."], "caution": "The crystal's structure or ground state is in some doubt; see the notes after the results.", "values": {"mean_charges_e": {"Li": 0.9, "Mn": 1.09, "S": -1.44}, "mean_basin_volumes_Å3": {"Li": 3.9, "Mn": 13.2, "S": 33.1}}, "structure": {"cell": {"a": 6.287, "b": 9.575, "c": 5.787}, "sites": [["Li", "8j", 0.1264, 0.3627, 0], ["Mn", "4a", 0, 0, 0.25], ["S", "8j", 0.2398, 0.1189, 0]], "relaxed_in": "r²SCAN", "starting_structure": "a guess, made by putting other elements into another crystal's structure, and relaxing or resizing it with learned potentials"}, "ground_state": {"method": "r²SCAN", "program": "our DFT code", "energy_above_hull_meV_per_atom": 65, "magnetic_order": "antiferromagnetic"}, "notes_on_the_results": {"notes": ["The remaining notes are on the crystal's structure and ground state.", "Without a U, the gap in r²SCAN of a compound with moments on an open d shell can be several times too narrow."]}, "run_times": {"this_property": ["Our DFT code, r²SCAN single point with Bader charges (10 atoms, 240 k-points, spin-polarised): 65 s on 4 vCPUs (Intel Xeon)."]}}